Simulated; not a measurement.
{"formula": "WPd6Cu", "space_group": "P4/mmm", "property": "plasma frequency and Fermi velocity", "method": {"name": "r²SCAN", "program": "The DFT code and BoltzTraP2 26.3.1", "known_error": "In our tests on 28 metals, its plasma frequencies missed the measured ones by 13% in the median and were mostly too high, most of all in the magnets Fe and FeSn, at 1.7 and 2.6 times the measured."}, "notes": ["BoltzTraP2 interpolated the bands from 420 irreducible k-points. The sums over the Fermi surface are at 300 K, without spin–orbit coupling. The plasma frequency is Drude's, unscreened. All electrons are taken to have one mean free path λ, which isn't calculated. Correlations that make electrons heavier are left out."], "caution": "The crystal's structure or ground state is in some doubt; see the notes after the results.", "values": {"plasma_frequency_eV": 3.25, "rms_fermi_velocity_1e5_m_per_s": 3.73, "resistivity_times_mean_free_path_1e-16_ohm_m2": 19.6, "lowest_plasma_frequency_eV": 3.03, "highest_plasma_frequency_eV": 3.36, "resistivity_times_mean_free_path_along_best_axis_1e-16_ohm_m2": 19.4, "resistivity_times_mean_free_path_along_worst_axis_1e-16_ohm_m2": 19.9}, "structure": {"cell": {"a": 5.506, "c": 3.825}, "sites": [["W", "1a", 0, 0, 0], ["Pd", "2f", 0, 0.5, 0], ["Pd", "4k", 0.2457, 0.2457, 0.5], ["Cu", "1c", 0.5, 0.5, 0]], "relaxed_in": "r²SCAN", "starting_structure": "a guess, made by putting other elements into another crystal's structure, and relaxing or resizing it with learned potentials"}, "ground_state": {"method": "r²SCAN", "program": "dft", "energy_above_hull_meV_per_atom": 1, "magnetic_order": "none"}, "notes_on_the_results": {"notes": ["The plasma frequency is 3.36 eV in the ab plane and 3.03 along c, with a root mean square of 3.25. On their own k-mesh, these sums have 0.42 states per eV and atom at the Fermi level.", "The resistivity times λ is 19.4 × 10⁻¹⁶ Ω m² in the ab plane and 19.9 along c, with a harmonic mean of 19.6.", "The remaining notes are on the crystal's structure and ground state.", "Learned potentials relaxed some other structures of this formula and put them higher, and DFT didn't calculate them, so one may still be lower."]}, "run_times": {"this_property": ["r²SCAN single point with band energies, 2 runs (8 atoms, 350 k-points): 18 s (bands at 74 k-points) and 26 s (bands at 180 k-points) on 4 vCPUs (AMD EPYC).", "r²SCAN single point with band energies, 3 runs (8 atoms, 350 k-points): from 9 s (bands at 420 k-points) to 15 s (bands at 320 k-points) on 16 vCPUs (AMD EPYC), summing to 37 s.", "BoltzTraP2, band interpolation and Boltzmann transport, 3 runs (8 atoms, 7 bands): from 3 s (74 irreducible k-points) to 7 s (420 irreducible k-points) on 4 vCPUs (AMD EPYC), summing to 14 s.", "Together these used 14 vCPU-minutes."]}}